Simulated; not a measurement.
{"property": "binding of a point defect to a dislocation", "host": "Nb", "host_structure": "bcc", "dislocation": "1/2⟨111⟩ edge dislocation", "burgers_vector": "1/2⟨111⟩, 2.83 Å long", "line": "⟨112⟩", "glide_plane": "{110}", "defect": "interstitial Nb", "series": ["Interstitials at the 1/2⟨111⟩ edge dislocation in Nb, by defect", "Interstitial Nb at the dislocations of Nb, by dislocation", "Interstitial Nb at the 1/2⟨111⟩ edge dislocation in bcc elements, by host"], "definition": "The defect's energy in the perfect crystal less that at its best place found at the core, each over the same cell without it, so that a positive value means attraction. The defect is defined by the atoms added and removed, and may take any shape.", "cell": "A periodic cell of 414 atoms, 8.0 Å long along the line, has two straight dislocations of opposite sign. Each lies 20 Å from the nearest other, and the cell was strained to cancel its mean normal stresses across the line, which leaves shear stresses of up to 0.2 GPa. One dislocation takes the defect.", "method": "Plane-wave PAW DFT in our DFT code, at 0 K, with no vibrations or spin–orbit coupling. Every run has a cutoff of 330 eV (the middle of its fade, and below the program's default for many elements) and Gaussian smearing of 0.25 eV. PBEsol relaxed the structures, at its own lattice. The values in r²SCAN and RPBE are single points on those, scaled to each one's own volume. Each supercell's energy follows our DFT code's search for lower electronic states, magnetic ones included. The reference is a perfect supercell of 216 atoms with the same length along the line. Forces are under 0.02 eV/Å, with the atoms over 11 Å across the line from the defect held, on a 1×1×2 k-mesh that is shifted by a quarter step. Half-shifted meshes of 2×2×8 and 3×3×8 in the two cells, run from the same moments with no new search, change PBEsol's binding by +0.04 eV, which is added to each method's value. They also decide between places within 0.08 eV.", "search": "At the core the learned potential PET-MAD made 96 relaxations, from unlike hollows and other places and from random leaps. DFT relaxed 3 structures: the lowest of those. The perfect crystal was searched likewise, with 4 in DFT.", "known_errors": "This kind of calculation narrowly missed its check against measurements. r²SCAN gave 9 of 13 bindings within a factor of 1.5 (median error 18%), while H in Al, N in Fe, O in Ta and Ag in Al were 36 to 70% too weak. Differences between like cases had 13 of 16 signs right, but a median error of 53%, where 50% was allowed. That covers only the hosts Al, Fe, Ni, Cu, Ag, Ta and W. In a test with embedded-atom potentials, this cell bound a vacancy 8% more strongly in W and 2% more strongly in Fe than a cell over twice as wide. In 5 DFT repeats, a line at least half as long again changed the binding by 0.015 eV (3%) on average. In 11 random cases, a search twice as wide and from another seed changed none by over 0.03 eV (3%). On nine bindings in Al, Cu, Mo and W, eight of them in smaller cells, r²SCAN in VASP differed by 0.012 eV (2%) on average, and by at most 0.035 eV (9%). On 27 in Al, Nb and Ta it differed by 0.029 eV (4%) on average, and most for Fe, whose moments differed too: by 0.12 eV (14%) in Ta, and by 0.23 eV in Nb, where our DFT code found no binding. In 58 tests of r²SCAN, PBEsol and RPBE on small cells, these settings gave forces within 0.5% of those at 600 eV with the default cores.", "doubts": ["Some of these results are doubtful; see the notes after them."], "binding_energy_eV": {"PBEsol": 3.36, "r²SCAN": 3.13, "RPBE": 3.19}, "agreement": "All find attraction. They span 0.23 eV, or 7% of their mean size.", "by_place": {"about": "PBEsol's binding at each unlike place that it relaxed, on the relaxations' mesh, plus the finer meshes' change of the best place's binding. So the other rows can be 0.1 eV off.", "columns": ["x from the core's middle (Å)", "y", "the clean site's volume (% over the crystal's)", "nearest atoms", "binding (eV)"], "rows": [[-0.1, 1.6, 6.3, "a central Nb with 10 Nb at 2.45–3.06 Å", 3.36], [0.6, 1.6, 6.1, "a central Nb with 10 Nb at 2.46–3.11 Å", 3.34], [-0.7, 1.6, 4.8, "a central Nb with 10 Nb at 2.46–3.13 Å", 3.33]]}, "structures_in_PBEsol": {"about": "Of the main states. Atoms are given in Å from the middle of the defect, with z along the line, and at the core y normal to {110}. The crystal's nearest neighbours are 2.83 Å apart. An interstitial's clean site is the six nearest atoms of the clean cell.", "clean_core": {"atoms_unlike_the_crystal's_by_common_neighbour_analysis_in_8.02_ang_of_line": {"other": 13}}, "at_the_core": {"ang_from_the_core's_middle": 1.6, "side": "away from the extra half-plane (stretched)", "clean_site's_Voronoi_volume_percent_over_the_crystal's": 6.3, "nearest_atoms": "a central Nb with 10 Nb at 2.45–3.06 Å", "host_atoms_that_moved_over_0.3_bonds": 0, "moment_added_to_the_cell_muB": 0.0, "atoms": ["Nb -0.01 -0.01 0.00", "Nb 2.43 0.22 -0.12", "Nb -2.44 0.25 0.15", "Nb 0.51 2.43 1.37", "Nb 0.90 -2.33 -1.33", "Nb -0.56 2.44 -1.34", "Nb -0.92 -2.33 1.34", "Nb 0.76 0.26 -2.78", "Nb -0.81 0.26 2.79", "Nb -1.71 -2.15 -1.35", "Nb 1.68 -2.17 1.36", "Nb 2.77 0.32 2.68", "Nb -2.81 0.34 -2.65", "Nb 2.58 2.57 -1.40", "Nb -2.63 2.59 1.43"]}, "in_the_perfect_crystal": {"nearest_atoms": "8 Nb at 1.19–3.08 Å from the defect's middle", "host_atoms_that_moved_over_0.3_bonds": 1, "moment_added_to_the_cell_muB": 0.0, "atoms": ["Nb -0.65 0.86 0.49", "Nb 0.66 -0.87 -0.50", "Nb 0.97 -0.02 2.63", "Nb -0.96 0.01 -2.63", "Nb 0.97 2.31 -1.33", "Nb -0.96 -2.32 1.33", "Nb -3.07 -0.08 -0.01", "Nb 3.08 0.06 0.00", "Nb 1.91 2.32 1.34", "Nb -1.89 -2.34 -1.34", "Nb -2.00 2.42 -1.32", "Nb -1.98 0.02 2.78", "Nb 2.01 -2.44 1.32", "Nb 1.99 -0.03 -2.79", "Nb -1.07 2.88 1.71", "Nb 1.08 -2.89 -1.72"]}}, "notes_on_the_results": {"doubts": ["A self-interstitial's strain reaches much farther than those of the solutes on which the cells were tested. A dislocation with an edge component can absorb it as a step of climb, so the value is for one in each cell's length of line."]}, "run_times": ["PBEsol relaxation of the host alone in the dipole's cell, with a search for lower electronic states, in our DFT code (414 atoms): 116 s on one H200.", "a search of a defect's sites and shapes, with the learned potential PET-MAD, 2 runs (216 to 414 atoms): 315 to 436 s each on 16 vCPUs (AMD EPYC).", "PBEsol relaxation of the defect in the dipole's cell, with a search for lower electronic states, in our DFT code, 3 runs (415 atoms): 81 to 87 s each on one H100.", "PBEsol single point of the host alone in the dipole's cell, on a finer mesh, in our DFT code (414 atoms): 38 s on one H200.", "PBEsol single point of the defect in the dipole's cell, on a finer mesh, in our DFT code, 3 runs (415 atoms): 33 s each on one H100.", "r²SCAN single point of the defect in the dipole's cell, with a search for lower electronic states, in our DFT code (415 atoms): 129 s on one H100.", "r²SCAN single point of the host alone in the dipole's cell, with a search for lower electronic states, in our DFT code (414 atoms): 129 s on one H200.", "RPBE single point of the defect in the dipole's cell, with a search for lower electronic states, in our DFT code (415 atoms): 72 s on one H100.", "RPBE single point of the host alone in the dipole's cell, with a search for lower electronic states, in our DFT code (414 atoms): 71 s on one H200.", "PBEsol relaxation of the host alone in the perfect supercell, with a search for lower electronic states, in our DFT code (216 atoms): 700 s on 16 vCPUs (AMD EPYC).", "PBEsol relaxation of the defect in the perfect supercell, with a search for lower electronic states, in our DFT code, 4 runs (217 atoms): 28 to 29 s each on one H100.", "PBEsol single point of the host alone in the perfect supercell, on a finer mesh, in our DFT code (216 atoms): 21 s on one H100.", "PBEsol single point of the defect in the perfect supercell, on a finer mesh, in our DFT code, 2 runs (217 atoms): 20 s each on one H100.", "r²SCAN single point of the defect in the perfect supercell, with a search for lower electronic states, in our DFT code (217 atoms): 40 s on one H100.", "r²SCAN single point of the host alone in the perfect supercell, with a search for lower electronic states, in our DFT code (216 atoms): 1,502 s on 16 vCPUs (AMD EPYC).", "RPBE single point of the defect in the perfect supercell, with a search for lower electronic states, in our DFT code (217 atoms): 25 s on one H100.", "RPBE single point of the host alone in the perfect supercell, with a search for lower electronic states, in our DFT code (216 atoms): 779 s on 16 vCPUs (AMD EPYC)."]}